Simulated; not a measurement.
{"series": "Diffusion of Ge along interfaces of Rh (fcc)", "what_changes": "the liner or cap", "about": "These values are gathered from the members' own records, and the series may have further members that aren't given here. A pair of members is compared in the methods that have both. The methods disagree on it if two put it in opposite orders, each by more than any stated margin, and it's otherwise too close to tell if one is within that margin. Signs are counted likewise. A percentage is null where the mean size is within the margin. Agreement between methods doesn't show that they're right.", "quantities": [{"quantity": "activation energy in the easiest direction, in eV", "methods_and_checks": ["r²SCAN forms and saddles in the DFT code, from a learned potential's search, with the other methods as single points on those structures, scaled to their own lattices. They're at 0 K, with one defect in a small periodic cell. Each activation energy counts from the lowest state in its own cell, so an interface that binds the mover can have a higher one than the crystal and still carry more. H, B, C, N and O were made to travel only as interstitials. Guests weren't tried inside the liner or cap. This sort missed its lab check, of activation energies along wires' interfaces. Differences between liners or caps were off by 0.39 eV, or 128% of their measured size. Real liners and caps are often amorphous, and ours are crystals."], "members": [{"member": "coincidence interface of Rh(111) with Al-terminated α-Al2O3(0001)", "r²SCAN": 2.1, "PBEsol": 2.18, "RPBE": 1.8}, {"member": "coincidence interface of Rh(111) with O-terminated α-quartz SiO2(0001)", "note": "For Ge as an interstitial, or on a site beside an interstitial Rh atom, at the interface: at its highest point in either direction the two sides have sheared by 0.4 Å, which one defect couldn't do to a wide interface, so that barrier may depend on the cell's width. For Ge as an interstitial, or on a site beside an interstitial Rh atom, at the interface: the host can rebuild around it into a structure that is 0.26 eV lower in r²SCAN, at the relaxations' settings. That was set aside, so its forms here are only metastable, and a route through rebuilt ones might have a lower top.", "r²SCAN": 2.01, "PBEsol": 2.45, "RPBE": 2.39}, {"member": "coincidence interface of Rh(111) with Ti-terminated TiN(111)", "note": "For Ge in place of Rh, with one Rh vacancy, at the interface: the host can rebuild around it into a structure that is 0.56 eV lower in r²SCAN, at the relaxations' settings. That was set aside, so its forms here are only metastable, and a route through rebuilt ones might have a lower top.", "r²SCAN": 2.8, "PBEsol": 3.08, "RPBE": 2.61}, {"member": "coincidence interface of Rh(111) with β-Si3N4(0001)", "r²SCAN": 2.79, "PBEsol": 2.96, "RPBE": 2.63}], "agreement": {"margin": 0.05, "all methods": {"on_each_member's_sign": {"agree": 4, "disagree": 0}, "on_each_pair's_order": {"agree": 4, "disagree": 1, "too_close_to_tell": 1}}, "PBEsol against r²SCAN": {"on_each_member's_sign": {"agree": 4, "disagree": 0}, "on_each_pair's_order": {"agree": 4, "disagree": 1, "too_close_to_tell": 1}, "mean_difference": 0.243, "mean_absolute_difference_as_percent_of_the_mean_size": 10.0, "mean_absolute_difference_in_changes_between_members_as_percent_of_their_mean_size": 38.9}, "RPBE against r²SCAN": {"on_each_member's_sign": {"agree": 4, "disagree": 0}, "on_each_pair's_order": {"agree": 4, "disagree": 1, "too_close_to_tell": 1}, "mean_difference": -0.0675, "mean_absolute_difference_as_percent_of_the_mean_size": 10.6, "mean_absolute_difference_in_changes_between_members_as_percent_of_their_mean_size": 67.6}}}, {"quantity": "segregation energy of the lowest state, in eV (negative where it's bound)", "methods_and_checks": ["r²SCAN forms and saddles in the DFT code, from a learned potential's search, with the other methods as single points on those structures, scaled to their own lattices. They're at 0 K, with one defect in a small periodic cell. Each activation energy counts from the lowest state in its own cell, so an interface that binds the mover can have a higher one than the crystal and still carry more. H, B, C, N and O were made to travel only as interstitials. Guests weren't tried inside the liner or cap. This sort missed its lab check, of activation energies along wires' interfaces. Differences between liners or caps were off by 0.39 eV, or 128% of their measured size. Real liners and caps are often amorphous, and ours are crystals."], "members": [{"member": "coincidence interface of Rh(111) with Al-terminated α-Al2O3(0001)", "r²SCAN": -0.35, "PBEsol": -0.31, "RPBE": -0.3}, {"member": "coincidence interface of Rh(111) with O-terminated α-quartz SiO2(0001)", "note": "For Ge as an interstitial, or on a site beside an interstitial Rh atom, at the interface: at its highest point in either direction the two sides have sheared by 0.4 Å, which one defect couldn't do to a wide interface, so that barrier may depend on the cell's width. For Ge as an interstitial, or on a site beside an interstitial Rh atom, at the interface: the host can rebuild around it into a structure that is 0.26 eV lower in r²SCAN, at the relaxations' settings. That was set aside, so its forms here are only metastable, and a route through rebuilt ones might have a lower top.", "r²SCAN": -0.9, "PBEsol": -1.11, "RPBE": -1.31}, {"member": "coincidence interface of Rh(111) with Ti-terminated TiN(111)", "note": "For Ge in place of Rh, with one Rh vacancy, at the interface: the host can rebuild around it into a structure that is 0.56 eV lower in r²SCAN, at the relaxations' settings. That was set aside, so its forms here are only metastable, and a route through rebuilt ones might have a lower top.", "r²SCAN": -0.09, "PBEsol": -0.11, "RPBE": -0.1}, {"member": "coincidence interface of Rh(111) with β-Si3N4(0001)", "r²SCAN": -0.9, "PBEsol": -0.92, "RPBE": -0.84}], "agreement": {"margin": 0.05, "all methods": {"on_each_member's_sign": {"agree": 4, "disagree": 0}, "on_each_pair's_order": {"agree": 5, "disagree": 0, "too_close_to_tell": 1}}, "PBEsol against r²SCAN": {"on_each_member's_sign": {"agree": 4, "disagree": 0}, "on_each_pair's_order": {"agree": 5, "disagree": 0, "too_close_to_tell": 1}, "mean_difference": -0.0525, "mean_absolute_difference_as_percent_of_the_mean_size": 12.9, "mean_absolute_difference_in_changes_between_members_as_percent_of_their_mean_size": 25.2}, "RPBE against r²SCAN": {"on_each_member's_sign": {"agree": 4, "disagree": 0}, "on_each_pair's_order": {"agree": 5, "disagree": 0, "too_close_to_tell": 1}, "mean_difference": -0.0775, "mean_absolute_difference_as_percent_of_the_mean_size": 23.7, "mean_absolute_difference_in_changes_between_members_as_percent_of_their_mean_size": 49.3}}}, {"quantity": "activation energy in the easiest direction less the perfect crystal's, in eV", "methods_and_checks": ["r²SCAN forms and saddles in the DFT code, from a learned potential's search, with the other methods as single points on those structures, scaled to their own lattices. They're at 0 K, with one defect in a small periodic cell. Each activation energy counts from the lowest state in its own cell, so an interface that binds the mover can have a higher one than the crystal and still carry more. H, B, C, N and O were made to travel only as interstitials. Guests weren't tried inside the liner or cap. This sort missed its lab check, of activation energies along wires' interfaces. Differences between liners or caps were off by 0.39 eV, or 128% of their measured size. Real liners and caps are often amorphous, and ours are crystals."], "members": [{"member": "coincidence interface of Rh(111) with Al-terminated α-Al2O3(0001)", "r²SCAN": -0.98, "PBEsol": -1.27, "RPBE": -1.06}, {"member": "coincidence interface of Rh(111) with O-terminated α-quartz SiO2(0001)", "note": "For Ge as an interstitial, or on a site beside an interstitial Rh atom, at the interface: at its highest point in either direction the two sides have sheared by 0.4 Å, which one defect couldn't do to a wide interface, so that barrier may depend on the cell's width. For Ge as an interstitial, or on a site beside an interstitial Rh atom, at the interface: the host can rebuild around it into a structure that is 0.26 eV lower in r²SCAN, at the relaxations' settings. That was set aside, so its forms here are only metastable, and a route through rebuilt ones might have a lower top.", "r²SCAN": -1.07, "PBEsol": -1.0, "RPBE": -0.48}, {"member": "coincidence interface of Rh(111) with Ti-terminated TiN(111)", "note": "For Ge in place of Rh, with one Rh vacancy, at the interface: the host can rebuild around it into a structure that is 0.56 eV lower in r²SCAN, at the relaxations' settings. That was set aside, so its forms here are only metastable, and a route through rebuilt ones might have a lower top.", "r²SCAN": -0.28, "PBEsol": -0.37, "RPBE": -0.25}, {"member": "coincidence interface of Rh(111) with β-Si3N4(0001)", "r²SCAN": -0.29, "PBEsol": -0.48, "RPBE": -0.23}], "agreement": {"margin": 0.05, "all methods": {"on_each_member's_sign": {"agree": 4, "disagree": 0}, "on_each_pair's_order": {"agree": 4, "disagree": 1, "too_close_to_tell": 1}}, "PBEsol against r²SCAN": {"on_each_member's_sign": {"agree": 4, "disagree": 0}, "on_each_pair's_order": {"agree": 4, "disagree": 1, "too_close_to_tell": 1}, "mean_difference": -0.125, "mean_absolute_difference_as_percent_of_the_mean_size": 24.4, "mean_absolute_difference_in_changes_between_members_as_percent_of_their_mean_size": 38.6}, "RPBE against r²SCAN": {"on_each_member's_sign": {"agree": 4, "disagree": 0}, "on_each_pair's_order": {"agree": 4, "disagree": 1, "too_close_to_tell": 1}, "mean_difference": 0.15, "mean_absolute_difference_as_percent_of_the_mean_size": 29.0, "mean_absolute_difference_in_changes_between_members_as_percent_of_their_mean_size": 66.7}}}, {"quantity": "activation energy of that mover's dilute flux in the easiest direction less the perfect crystal's, in eV (with the segregation energy counted)", "methods_and_checks": ["r²SCAN forms and saddles in the DFT code, from a learned potential's search, with the other methods as single points on those structures, scaled to their own lattices. They're at 0 K, with one defect in a small periodic cell. Each activation energy counts from the lowest state in its own cell, so an interface that binds the mover can have a higher one than the crystal and still carry more. H, B, C, N and O were made to travel only as interstitials. Guests weren't tried inside the liner or cap. This sort missed its lab check, of activation energies along wires' interfaces. Differences between liners or caps were off by 0.39 eV, or 128% of their measured size. Real liners and caps are often amorphous, and ours are crystals."], "members": [{"member": "coincidence interface of Rh(111) with Al-terminated α-Al2O3(0001)", "r²SCAN": -1.32, "PBEsol": -1.58, "RPBE": -1.36}, {"member": "coincidence interface of Rh(111) with O-terminated α-quartz SiO2(0001)", "note": "For Ge as an interstitial, or on a site beside an interstitial Rh atom, at the interface: at its highest point in either direction the two sides have sheared by 0.4 Å, which one defect couldn't do to a wide interface, so that barrier may depend on the cell's width. For Ge as an interstitial, or on a site beside an interstitial Rh atom, at the interface: the host can rebuild around it into a structure that is 0.26 eV lower in r²SCAN, at the relaxations' settings. That was set aside, so its forms here are only metastable, and a route through rebuilt ones might have a lower top.", "r²SCAN": -1.97, "PBEsol": -2.1, "RPBE": -1.79}, {"member": "coincidence interface of Rh(111) with Ti-terminated TiN(111)", "note": "For Ge in place of Rh, with one Rh vacancy, at the interface: the host can rebuild around it into a structure that is 0.56 eV lower in r²SCAN, at the relaxations' settings. That was set aside, so its forms here are only metastable, and a route through rebuilt ones might have a lower top.", "r²SCAN": -0.36, "PBEsol": -0.48, "RPBE": -0.35}, {"member": "coincidence interface of Rh(111) with β-Si3N4(0001)", "r²SCAN": -1.18, "PBEsol": -1.41, "RPBE": -1.07}], "agreement": {"margin": 0.05, "all methods": {"on_each_member's_sign": {"agree": 4, "disagree": 0}, "on_each_pair's_order": {"agree": 6, "disagree": 0}}, "PBEsol against r²SCAN": {"on_each_member's_sign": {"agree": 4, "disagree": 0}, "on_each_pair's_order": {"agree": 6, "disagree": 0}, "mean_difference": -0.185, "mean_absolute_difference_as_percent_of_the_mean_size": 15.3, "mean_absolute_difference_in_changes_between_members_as_percent_of_their_mean_size": 10.5}, "RPBE against r²SCAN": {"on_each_member's_sign": {"agree": 4, "disagree": 0}, "on_each_pair's_order": {"agree": 6, "disagree": 0}, "mean_difference": 0.065, "mean_absolute_difference_as_percent_of_the_mean_size": 7.0, "mean_absolute_difference_in_changes_between_members_as_percent_of_their_mean_size": 15.3}}}]}